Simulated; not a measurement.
{"material": "One layer of HfS₂ on one polar layer of CuGaP₂Se₆, in both of its polarities", "series": ["One layer of a semiconductor on one of CuGaP₂Se₆: the semiconductor, and with it the polar layer's strain changes", "One layer of HfS₂ on one polar layer: the polar layer, and with it that layer's strain changes"], "method": "Plane-wave PAW DFT in VASP, with static nuclei and a dipole correction, for a free-standing stack. It's relaxed in r²SCAN+rVV10 at 600 eV and 6×6 k-points, and again in each of rev-vdW-DF2 and optB86b-vdW, on that method's own lattice. The cell has √3×√3 of the semiconductor, on its own lattice, over 1×1 of the polar layer, which is strained to fit it. Their lattices are 30° apart. HSE06-D3(BJ) gives single points on the r²SCAN+rVV10 structures, at 450 eV and 3×3 k-points. Levels are generalised Kohn–Sham ones, on the mesh and the lines of symmetry, or for HSE06 on its mesh and at the main method's edges and valleys. Spin–orbit coupling is left out unless it's named, and starts with spin were tried in r²SCAN+rVV10. Each layer's type of structure is assumed, and it may never have been made in that form. In each polarity, every registry in which the layers share a threefold axis was roughly relaxed in rev-vdW-DF2, with the semiconductor as it is and turned by 60°, and all methods take the lowest. No lower symmetry was tried. Where the gap is small in rev-vdW-DF2 and rev-vdW-DF2 with spin–orbit coupling, the levels, the step and any moved electrons are from a single point with a smearing of 0.01 eV, in place of 0.05. The FFT grids are set by hand, so that compared runs share them, and VASP warns wherever one is under its accurate size.", "definitions": "The binding energy is against the layers alone on the same lattice, per area of one interface, and a spacing is between the facing planes of atoms. The potential's step is the electrostatic potential in the vacuum above less that below, and so is positive where the dipole points up. An electron's vacuum level is that much higher below than above. The polarisation is the dipole per area, which is ε₀ times the step. The moved electrons are those that cross the middle of a gap as the layers are put together. A layer's edge is its highest filled or lowest empty state that lies mostly on its atoms, and is null if under 70% of that state does, if it may be a nearly free state, if the filled and empty bands cross, or if none was among the calculated bands.", "known_errors": ["These junctions weren't checked against measurements. The polar layer's strain moves its band edges, and a real junction would have a moiré in its place.", "These methods' gaps, HSE06's included, are usually under a free layer's quasiparticle gap, so they can close the gap, and move charge across it, where a real junction wouldn't."], "doubts": ["HSE06-D3(BJ)'s energy between the polarities is probably too large. In the first four junctions with Cu it was about twice r²SCAN+rVV10's, and nearly all from D3's pairwise term.", "Some of these results are doubtful; see the notes after them."], "layers_from_the_bottom": [{"layer": "CuGaP₂Se₆", "structure": "of CuInP₂S₆'s type", "r²SCAN+rVV10": {"own_lattice_constant_A": 6.317, "strain_percent": -0.55, "size_of_its_own_step_V": 0.362}}, {"layer": "HfS₂", "structure": "octahedral (T)", "r²SCAN+rVV10": {"own_lattice_constant_A": 3.627, "strain_percent": 0.0, "size_of_its_own_step_V": 0.0}}], "polarities": {"its dipole towards the semiconductor, which lies on its side with the Cu": {"spacing_A": {"r²SCAN+rVV10": 3.18}, "potential's_step_V": {"r²SCAN+rVV10": 0.258, "HSE06-D3(BJ)": 0.295}, "electrons_moved_up_to_the_semiconductor_1e12_per_cm2": {"r²SCAN+rVV10": [3.28]}, "gap_eV": {"r²SCAN+rVV10": 0.536, "HSE06": 1.096}, "valence_and_conduction_edges_against_the_vacuum_above_eV": {"r²SCAN+rVV10": [-5.653, -5.118], "HSE06": [-6.031, -4.935]}, "their_places_in_the_common_cell's_folded_zone": {"r²SCAN+rVV10": ["Γ, with 100% and 0% on the layers from the bottom", "M, with 1% and 99% on the layers from the bottom"], "HSE06": ["Γ, with 100% and 0% on the layers from the bottom", "M, with 1% and 99% on the layers from the bottom"]}, "alignment": {"r²SCAN+rVV10": "staggered, with the valence edge on the polar layer and the conduction edge on the semiconductor", "HSE06": "staggered, with the valence edge on the polar layer and the conduction edge on the semiconductor"}, "semiconductor's_valence_and_conduction_edges_over_the_polar_layer's_eV": {"r²SCAN+rVV10": [-1.086, -0.774], "HSE06": [-1.0, -0.859]}, "semiconductor's_edges_against_the_vacuum_below_the_polar_layer_eV": {"r²SCAN+rVV10": [-6.997, -5.375], "HSE06": [-7.326, -5.23]}}, "its dipole away from the semiconductor, which lies on its side without the Cu": {"spacing_A": {"r²SCAN+rVV10": 3.18}, "potential's_step_V": {"r²SCAN+rVV10": -0.427, "HSE06-D3(BJ)": -0.387}, "electrons_moved_up_to_the_semiconductor_1e12_per_cm2": {"r²SCAN+rVV10": [2.25]}, "gap_eV": {"r²SCAN+rVV10": 0.836, "HSE06": 1.404}, "valence_and_conduction_edges_against_the_vacuum_above_eV": {"r²SCAN+rVV10": [-5.958, -5.122], "HSE06": [-6.344, -4.94]}, "their_places_in_the_common_cell's_folded_zone": {"r²SCAN+rVV10": ["Γ, with 100% and 0% on the layers from the bottom", "M, with 2% and 98% on the layers from the bottom"], "HSE06": ["Γ, with 100% and 0% on the layers from the bottom", "M, with 1% and 99% on the layers from the bottom"]}, "alignment": {"r²SCAN+rVV10": "staggered, with the valence edge on the polar layer and the conduction edge on the semiconductor", "HSE06": "staggered, with the valence edge on the polar layer and the conduction edge on the semiconductor"}, "semiconductor's_valence_and_conduction_edges_over_the_polar_layer's_eV": {"r²SCAN+rVV10": [-0.783, -0.435], "HSE06": [-0.691, -0.519]}, "semiconductor's_edges_against_the_vacuum_below_the_polar_layer_eV": {"r²SCAN+rVV10": [-6.314, -4.695], "HSE06": [-6.648, -4.553]}}}, "changes_as_the_dipole_turns_towards_the_semiconductor": {"energy_meV_per_A2": {"r²SCAN+rVV10": -1.03, "HSE06-D3(BJ)": -2.8}, "methods_agree_on_the_lower_polarity": "yes", "potential's_step_V": {"r²SCAN+rVV10": 0.684, "HSE06-D3(BJ)": 0.682}, "mean_electrostatic_potential_at_the_semiconductor's_atoms_over_the_polar_layer's_V": {"r²SCAN+rVV10": 0.326, "HSE06": 0.325}, "semiconductor's_valence_edge_over_the_polar_layer's_eV": {"r²SCAN+rVV10": -0.302, "HSE06": -0.309, "methods_agree_on_the_sign": "yes"}, "semiconductor's_conduction_edge_over_the_polar_layer's_eV": {"r²SCAN+rVV10": -0.339, "HSE06": -0.341, "methods_agree_on_the_sign": "yes"}}, "r²SCAN+rVV10_structure_with_the_dipole_towards_the_semiconductor": {"cell_A": [[5.4406, -3.1411, 0.0], [5.4406, 3.1411, 0.0], [0.0, 0.0, 24.0]], "fractional_positions": {"Cu": "0.0000 0.0000 0.4271", "Ga": "0.3333 0.3333 0.3632", "P": "0.6667 0.6667 0.4192; 0.6667 0.6667 0.3265", "Se": "0.6259 0.0236 0.4448; 0.3323 0.0036 0.3027; 0.3505 0.6259 0.4448; 0.6641 0.3323 0.3027; 0.0236 0.3505 0.4448; 0.0036 0.6641 0.3027", "S": "0.3330 0.9996 0.5773; 0.6662 0.0003 0.6972; 0.6674 0.3330 0.5773; 0.0003 0.3335 0.6972; 0.9996 0.6674 0.5773; 0.3335 0.6662 0.6972", "Hf": "0.0000 0.0000 0.6374; 0.3333 0.3333 0.6371; 0.6667 0.6667 0.6374"}}, "notes_on_the_results": {"doubts": ["In optB86b-vdW the polar layer doesn't keep both polarities, so that method's values are left out."]}, "run_times": ["r²SCAN+rVV10 relaxation in VASP, 2 runs (3 atoms): 53 to 110 s each on 8 vCPUs (AMD EPYC).", "r²SCAN+rVV10 relaxation in VASP, 3 runs (10 atoms): 1,442 to 1,694 s each on 16 vCPUs (AMD EPYC, Intel Xeon).", "rev-vdW-DF2 relaxation in VASP (3 atoms): 84 s on 8 vCPUs (AMD EPYC).", "rev-vdW-DF2 relaxation in VASP, 18 runs (10 to 19 atoms): 881 to 3,632 s each on 16 vCPUs (AMD EPYC, Intel Xeon).", "r²SCAN+rVV10 relaxation in VASP, 3 runs (19 atoms): 3,229 to 5,358 s each on 32 vCPUs (AMD EPYC, Intel Xeon).", "r²SCAN+rVV10 single point and bands in VASP, 2 runs (19 atoms): 2,793 to 5,470 s each on 32 vCPUs (AMD EPYC).", "r²SCAN+rVV10 single points in VASP (9 atoms): 606 s on 16 vCPUs (AMD EPYC).", "rev-vdW-DF2 single point and bands in VASP, 3 runs (19 atoms): 1,110 to 4,282 s each on 32 vCPUs (AMD EPYC).", "rev-vdW-DF2 single point and bands with spin–orbit coupling in VASP (19 atoms): 14,260 s on 32 vCPUs (AMD EPYC).", "single point and bands in VASP, with no result as it ran out of memory, 2 runs: 3,458 to 4,232 s each on 32 vCPUs (AMD EPYC).", "rev-vdW-DF2 single point and bands with spin–orbit coupling in VASP, 2 runs (19 atoms): 6,052 to 12,201 s each on 60 vCPUs (AMD EPYC, Intel Xeon).", "rev-vdW-DF2 single points in VASP (9 atoms): 278 s on 8 vCPUs (AMD EPYC).", "optB86b-vdW relaxation in VASP (3 atoms): 125 s on 8 vCPUs (AMD EPYC).", "optB86b-vdW relaxation in VASP, 7 runs (10 to 19 atoms): 669 to 7,051 s each on 16 vCPUs (AMD EPYC, Intel Xeon).", "optB86b-vdW single point and bands in VASP, 4 runs (19 atoms): 859 to 2,725 s each on 32 vCPUs (AMD EPYC, Intel Xeon).", "optB86b-vdW single points in VASP (9 atoms): 546 s on 8 vCPUs (AMD EPYC).", "r²SCAN+rVV10 single points with spin in VASP, 2 runs (19 atoms): 4,835 to 7,546 s each on 32 vCPUs (AMD EPYC, Intel Xeon).", "r²SCAN+rVV10 single points of the layers, together and alone, in VASP, 2 runs (19 atoms): 1,330 to 1,454 s each on 32 vCPUs (AMD EPYC).", "HSE06-D3(BJ) single point in VASP, 2 runs (19 atoms): 2,427 to 3,230 s each on 32 vCPUs (AMD EPYC)."]}